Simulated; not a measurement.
{"formula": "CuRuF7", "space_group": "Imma", "property": "band gap", "method": {"name": "HSE06, without phonons or spin–orbit coupling", "program": "dft", "known_error": "In our tests on 44 magnetic insulators of 3d metals, HSE06 missed the measured gap, mostly an edge of absorption, by 0.7 eV on average, and was usually too wide."}, "notes": ["Excitations within a partly filled d shell can absorb light far below this gap.", "Coordinates of k are in the reciprocal axes of the conventional cell.", "The remaining notes are on the crystal's structure and ground state.", "r²SCAN can choose the wrong magnetic order, or give one to a crystal that really has none."], "caution": "The crystal's structure or ground state is in some doubt; see the notes after the results.", "structure": {"cell": {"a": 7.013, "b": 11.051, "c": 6.851}, "sites": [["Cu", "4c", 0.25, 0.25, 0.25], ["Ru", "4a", 0, 0, 0], ["F", "4e", 0, 0.25, 0.3334], ["F", "8h", 0, 0.0315, 0.7361], ["F", "16j", 0.1894, 0.1193, 0.0385]], "relaxed_in": "r²SCAN", "starting_structure": "a guess, made by putting other elements into another crystal's structure, and relaxing or resizing it with learned potentials"}, "values": {"band_gap_eV": 3.06, "gap_type": "indirect, but nearly direct", "valence_top_at": "zone-boundary point k = (0.5, 0.5, 0)", "conduction_bottom_at": "zone-boundary point k = (0, 1, 0)", "least_direct_gap_eV": 3.07, "least_direct_gap_at": "zone-boundary point k = (0, 0.5, 0.5)"}, "ground_state": {"method": "r²SCAN", "program": "dft", "energy_above_hull_meV_per_atom": 0, "band_gap_eV": 1.02, "magnetic_order": "antiferromagnetic"}, "notes_on_the_results": {"notes": ["The remaining notes are on the crystal's structure and ground state.", "In its magnetic order, a distortion strains the crystal by up to 0.7% and shifts atoms by up to 0.03 Å, which is averaged out in the structure that is given.", "The ground state leaves out spin–orbit coupling, which is strong on Ru, and can change or remove the moments, and with them the order and any gap."]}, "run_times": {"this_property": ["HSE06 single point with band energies (18 atoms, 3×3×3 k-mesh, bands at 6 k-points, spin-polarised): 73 s on 16 vCPUs (AMD EPYC)."]}}